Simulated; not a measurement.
{"title": "F dissolved in RuO₂, between its sites and at its vacancies", "series": ["F in conducting borides, oxides and phosphides, at vacancies", "F in conducting borides, oxides and phosphides, between the sites", "Light impurities in RuO₂, at O vacancies", "Light impurities in RuO₂, at Ru vacancies", "Light impurities in RuO₂, between the sites"], "method": "Plane-wave PAW DFT in VASP 6.6.1, in a neutral periodic cell of the ideal crystal, of fixed size, with no spin–orbit coupling. The supercells have no spin, though PBEsol tested the guest's main structures for a moment. The learned potentials PET-MAD-S 1.6 and PET-OMat-S 1.0 proposed structures and shaped the optimiser's steps, and give none of the values. r²SCAN relaxed them with quicker settings: a coarse 2×2×2 k-mesh, a smearing of 0.2 eV, a cutoff of 400 eV, and softer PAW datasets, some with fewer semicore shells. Those also gave the guest's force constants, by central differences with the host held still. Its final energies are single points at 500 eV, with the recommended or harder datasets, on a 5×5×5 mesh in the coarse mesh's density (Harris's energy), extrapolated from a smearing of 0.1 eV to none. For those each structure was given any symmetry that it had within 0.1 Å, and stretched to those datasets' lattice, which was relaxed at 800 eV. r²SCAN+rVV10, PBEsol and RPBE gave single points at those structures on the coarse mesh, stretched to each one's own lattice (for r²SCAN+rVV10 only to first order, by the pressure), and take r²SCAN's correction for the mesh and its force constants. Each relaxed its own gases and elements.", "search": "Each potential relaxed the guest from starts all over the crystal and within 2.8 Å of each vacancy, and shook the lowest forms. Forms with a neighbour of another element in the vacancy, and the guest at that neighbour's site, were also sought. r²SCAN screened the unlike low ones by single points, and relaxed the likeliest. A lower form can be missed, and the guest meets no other defect or guest. Twenty random cases were searched again, harder and from another seed but with the same potentials. They gave no lower interstitial, and one trap that was 0.04 eV lower. ", "definitions": "A solution energy is that of putting one guest atom in the crystal, in the lowest form found, and is positive where that costs energy. It's static unless it has the zero-point energies, of the guest and the gas alone. At a vacancy the guest may take the empty site or lie beside it, and the removed atom joins its own pure element (O₂ gas; hexagonal close-packed Ru), so those energies are lower in a crystal that is poor in that element, and the sites are not for one equilibrium. A binding energy is that gained when an interstitial guest meets a vacancy that is already there. A solubility is the guests per host atom in equilibrium with 1 bar of each named gas, for an ideal gas and guests that don't meet. Above about −2 it only says how far the guest's activity must fall for the solution to be dilute, and any compound that the guest forms with the host would cap it. Values at a temperature count the guest's own harmonic vibrations and its equivalent places, but not the host's vibrations, expansion, melting or changes of phase, which can be worth a decade or two. A relaxation volume is the defect's swelling of the crystal at a fixed shape: the rise in the cell's pressure times its volume, over the bulk modulus for an even scaling of the perfect crystal. A free crystal's can differ much where the crystal is anisotropic or its atoms shift under pressure, and a small one even in sign. The strain energy is roughly what the even swelling would release, and hasn't been taken off.", "known_errors": "We found no sound measurement for this sort of guest and host, so these values are unchecked. In tests, a still finer mesh moved solution and binding energies by up to 0.07 eV (6%) in eight cases, harder datasets at 600 eV by up to 0.04 eV (1%) in six, and a self-consistent density moved five solution energies by up to 0.03 eV (1%). Seventeen metals' vacancies were within 3% of a second program's. The fine mesh's own correction can be 0.6 eV (20 to 60%), so the other methods, which borrow it, aren't wholly independent. The cell's size wasn't tested. Relaxation volumes come from the coarse mesh, and were up to 12% off for five interstitials, and probably about 20% for copper's vacancy, though one doubtful test gave 50%.", "doubts": ["In tests with spin in another program, r²SCAN gave this crystal moments, alone or around a vacancy, which are probably an error of that functional. These runs leave them out."], "host": {"name": "RuO₂", "structure": "rutile", "space_group": "P4_2/mnm (136)", "r²SCAN lattice constants, Å": [4.482, 4.482, 3.11], "r²SCAN bulk modulus, under a uniform stretch with no relaxation, GPa": 290, "supercell": "144 sites, about 13 Å or more from their images", "formation energy, eV per atom": {"r²SCAN": -1.17, "r²SCAN+rVV10": -1.22, "PBEsol": -1.11, "RPBE": -0.84}, "r²SCAN mean Bader charges, e": {"Ru": 1.82, "O": -0.91}}, "forms": {"as an interstitial": {"solution energy, eV": {"from F₂ gas": {"static": {"r²SCAN": 1.75, "r²SCAN+rVV10": 1.55, "PBEsol": 1.73, "RPBE": 2.24}, "with zero-point energies": {"r²SCAN": 1.79, "r²SCAN+rVV10": 1.59, "PBEsol": 1.77, "RPBE": 2.29}}, "from HF, leaving H₂": {"static": {"r²SCAN": 4.58, "r²SCAN+rVV10": 4.37, "PBEsol": 4.53, "RPBE": 4.94}, "with zero-point energies": {"r²SCAN": 4.53, "r²SCAN+rVV10": 4.33, "PBEsol": 4.49, "RPBE": 4.9}}}, "agreement": "r²SCAN, r²SCAN+rVV10, PBEsol and RPBE put the static solution energy from F₂ gas from 1.55 to 2.24 eV, a spread of 39% of r²SCAN's value.", "log₁₀ of the solubility in this form": {"under F₂": {"100 °C": {"r²SCAN": -28.0, "r²SCAN+rVV10": -25.3, "PBEsol": -27.7, "RPBE": -34.7}, "400 °C": {"r²SCAN": -17.2, "r²SCAN+rVV10": -15.8, "PBEsol": -17.1, "RPBE": -20.9}, "800 °C": {"r²SCAN": -12.1, "r²SCAN+rVV10": -11.2, "PBEsol": -12.0, "RPBE": -14.4}}, "under HF and H₂": {"100 °C": {"r²SCAN": -65.4, "r²SCAN+rVV10": -62.7, "PBEsol": -64.8, "RPBE": -70.4}, "400 °C": {"r²SCAN": -38.1, "r²SCAN+rVV10": -36.6, "PBEsol": -37.8, "RPBE": -40.9}, "800 °C": {"r²SCAN": -25.3, "r²SCAN+rVV10": -24.4, "PBEsol": -25.1, "RPBE": -27.1}}}, "r²SCAN's lowest form": {"form": "The guest lies 1.39 Å from the nearest site, which is one of O. Site with no atom of its own within 0.7 Å: O (1.4 Å from the guest). An atom of O (2.1 Å from the guest) lies off the sites, or shares one.", "guest's nearest atoms' distances, Å": {"Ru": [2.04, 2.09, 2.6], "O": [2.09, 2.18, 2.2, 2.27]}, "guest's Bader charge, e": -0.58, "guest's Bader volume, Å³": 8.3, "quanta of the guest's vibrations, meV": [31, 53, 63], "relaxation volume, Å³": 1.5, "strain energy of the fixed cell, eV": 0.0, "atoms around the guest (x y z from it, Å)": "Ru 1.92 0.31 0.61; O 1.11 -1.57 0.81; Ru -0.21 -1.90 -0.85; O -1.82 -0.71 -0.98; O 1.32 1.45 -0.99; O -1.23 1.79 0.65; Ru -2.51 0.28 0.64; O 1.07 1.19 2.20; O 0.65 -1.01 -2.44; O -1.55 -0.59 2.17; Ru -0.27 2.60 -0.91; Ru -0.18 -2.00 2.22; O 2.86 -0.54 -0.94; O -1.10 -2.82 0.67; O -1.14 1.65 -2.44; Ru 2.03 0.37 -2.48; Ru -0.30 2.58 2.20"}, "other low forms": [{"static energy over that form, eV": {"r²SCAN": 0.04, "r²SCAN+rVV10": 0.07, "PBEsol": 0.08, "RPBE": -0.04}, "in r²SCAN": {"form": "The guest lies 1.19 Å from the nearest site, which is one of O. Site with no atom of its own within 0.7 Å: O (1.2 Å from the guest). An atom of O (2.1 Å from the guest) lies off the sites, or shares one.", "guest's nearest atoms' distances, Å": {"Ru": [2.0, 2.06], "O": [2.13, 2.21, 2.22, 2.38]}, "guest's Bader charge, e": -0.61, "guest's Bader volume, Å³": 8.5, "quanta of the guest's vibrations, meV": [34, 54, 66], "relaxation volume, Å³": 3.4, "strain energy of the fixed cell, eV": 0.01, "atoms around the guest (x y z from it, Å)": "Ru -0.48 1.84 -0.61; Ru 1.74 -0.41 1.02; O 1.26 1.25 -1.17; O 0.48 -1.90 1.02; O -1.58 1.20 1.00; O -1.92 -1.28 -0.60; O 0.84 0.50 2.53; Ru -0.48 -2.61 -0.59; O 0.38 -1.66 -2.13; O -1.38 1.01 -2.18; Ru 1.78 -0.25 -2.16; O 2.61 -1.18 -0.61; O 0.39 2.75 0.96; Ru -2.77 -0.35 0.95; Ru -0.52 1.92 2.51; O -1.84 -1.22 2.48; O 3.08 1.02 0.94"}}, {"static energy over that form, eV": {"r²SCAN": 0.15, "r²SCAN+rVV10": 0.16, "PBEsol": 0.13, "RPBE": 0.11}, "in r²SCAN": {"form": "The guest lies 1.47 Å from the nearest site, which is one of O.", "guest's nearest atoms' distances, Å": {"Ru": [1.91], "O": [2.11, 2.13, 2.28, 2.28, 2.41, 2.41]}, "guest's Bader charge, e": -0.6, "guest's Bader volume, Å³": 8.3, "quanta of the guest's vibrations, meV": [32, 50, 74], "relaxation volume, Å³": 2.0, "strain energy of the fixed cell, eV": 0.0, "atoms around the guest (x y z from it, Å)": "Ru 0.05 1.91 0.00; O -1.82 1.08 0.00; O 1.66 -1.33 0.00; O 1.06 1.18 -1.63; O 1.06 1.18 1.63; O -0.87 -1.61 -1.57; O -0.87 -1.61 1.57; Ru 0.05 -2.49 0.00; Ru -2.24 -0.20 -1.52; Ru -2.24 -0.20 1.52; Ru 2.35 -0.28 -1.56; Ru 2.35 -0.28 1.56; O 3.21 0.60 0.00; O -3.12 -1.10 0.00; O -0.79 2.86 -1.56; O -0.79 2.86 1.56; O -1.32 0.66 -3.09; O -1.32 0.66 3.09"}}]}, "at the O vacancy": {"lone vacancy's formation energy, eV": {"r²SCAN": 3.98, "r²SCAN+rVV10": 4.15, "PBEsol": 3.93, "RPBE": 3.19}, "solution energy, with the making of the vacancy, eV": {"from F₂ gas": {"static": {"r²SCAN": -0.76, "r²SCAN+rVV10": -0.7, "PBEsol": -0.28, "RPBE": -0.6}, "with zero-point energies": {"r²SCAN": -0.72, "r²SCAN+rVV10": -0.66, "PBEsol": -0.24, "RPBE": -0.56}}, "from HF, leaving H₂": {"static": {"r²SCAN": 2.07, "r²SCAN+rVV10": 2.12, "PBEsol": 2.52, "RPBE": 2.1}, "with zero-point energies": {"r²SCAN": 2.02, "r²SCAN+rVV10": 2.08, "PBEsol": 2.48, "RPBE": 2.06}}}, "binding energy, eV": {"static": {"r²SCAN": 6.49, "r²SCAN+rVV10": 6.4, "PBEsol": 5.94, "RPBE": 6.02}, "with zero-point energies": {"r²SCAN": 6.49, "r²SCAN+rVV10": 6.41, "PBEsol": 5.94, "RPBE": 6.03}}, "agreement": "r²SCAN, r²SCAN+rVV10, PBEsol and RPBE put the static binding energy from 5.94 to 6.49 eV, a spread of 8% of r²SCAN's value.", "log₁₀ of the vacancies per host atom that would trap half of the guests": {"100 °C": {"r²SCAN": -87.2, "r²SCAN+rVV10": -86.1, "PBEsol": -79.8, "RPBE": -81.0}, "400 °C": {"r²SCAN": -48.1, "r²SCAN+rVV10": -47.5, "PBEsol": -44.0, "RPBE": -44.6}, "800 °C": {"r²SCAN": -29.9, "r²SCAN+rVV10": -29.6, "PBEsol": -27.4, "RPBE": -27.8}}, "in r²SCAN": {"form": "The guest is on a site of O, 0.03 Å from its centre.", "guest's nearest atoms' distances, Å": {"Ru": [2.06, 2.09, 2.09], "O": [2.51]}, "guest's Bader charge, e": -0.68, "guest's Bader volume, Å³": 10.0, "quanta of the guest's vibrations, meV": [26, 51, 62], "relaxation volume, Å³": 2.3, "strain energy of the fixed cell, eV": 0.0, "atoms around the guest (x y z from it, Å)": "Ru -1.46 -1.46 0.00; Ru 0.94 0.94 1.61; Ru 0.94 0.94 -1.61; O 1.77 1.77 0.00; O -2.24 -0.50 1.55; O -0.50 -2.24 1.55; O -2.24 -0.50 -1.55; O -0.50 -2.24 -1.55; O -0.47 2.26 1.56; O 2.26 -0.47 1.56; O -0.47 2.26 -1.56; O 2.26 -0.47 -1.56; O 0.03 0.03 3.13; O 0.03 0.03 -3.13; O -2.72 1.77 0.00; O 1.77 -2.72 0.00; Ru -1.35 3.13 0.00; Ru 3.13 -1.35 0.00"}}, "at the Ru vacancy": {"lone vacancy's formation energy, eV": {"r²SCAN": 3.8, "r²SCAN+rVV10": 3.97, "PBEsol": 3.07, "RPBE": 2.35}, "solution energy, with the making of the vacancy, eV": {"from F₂ gas": {"static": {"r²SCAN": 3.39, "r²SCAN+rVV10": 3.42, "PBEsol": 2.92, "RPBE": 2.63}, "with zero-point energies": {"r²SCAN": 3.42, "r²SCAN+rVV10": 3.45, "PBEsol": 2.95, "RPBE": 2.66}}, "from HF, leaving H₂": {"static": {"r²SCAN": 6.22, "r²SCAN+rVV10": 6.24, "PBEsol": 5.72, "RPBE": 5.32}, "with zero-point energies": {"r²SCAN": 6.17, "r²SCAN+rVV10": 6.19, "PBEsol": 5.67, "RPBE": 5.28}}}, "binding energy, eV": {"static": {"r²SCAN": 2.16, "r²SCAN+rVV10": 2.1, "PBEsol": 1.88, "RPBE": 1.96}, "with zero-point energies": {"r²SCAN": 2.17, "r²SCAN+rVV10": 2.11, "PBEsol": 1.89, "RPBE": 1.98}}, "agreement": "r²SCAN, r²SCAN+rVV10, PBEsol and RPBE put the static binding energy from 1.88 to 2.16 eV, a spread of 13% of r²SCAN's value.", "log₁₀ of the vacancies per host atom that would trap half of the guests": {"100 °C": {"r²SCAN": -29.2, "r²SCAN+rVV10": -28.5, "PBEsol": -25.5, "RPBE": -26.6}, "400 °C": {"r²SCAN": -16.1, "r²SCAN+rVV10": -15.7, "PBEsol": -14.1, "RPBE": -14.6}, "800 °C": {"r²SCAN": -10.0, "r²SCAN+rVV10": -9.8, "PBEsol": -8.8, "RPBE": -9.1}}, "in r²SCAN": {"form": "The guest is on a site of O, 0.03 Å from its centre. Site with no atom of its own within 0.7 Å: Ru (1.9 Å from the guest). An atom of O (2.6 Å from the guest) lies off the sites, or shares one.", "guest's nearest atoms' distances, Å": {"Ru": [2.05, 2.05], "O": [2.5, 2.62]}, "guest's Bader charge, e": -0.63, "guest's Bader volume, Å³": 11.7, "quanta of the guest's vibrations, meV": [25, 47, 52], "relaxation volume, Å³": 3.1, "strain energy of the fixed cell, eV": 0.01, "atoms around the guest (x y z from it, Å)": "Ru 0.92 0.92 1.58; Ru 0.92 0.92 -1.58; O 1.77 1.77 0.00; O -1.85 -1.85 0.00; O -0.47 2.26 1.56; O 2.26 -0.47 1.56; O -0.47 2.26 -1.56; O 2.26 -0.47 -1.56; O -2.29 -0.38 1.81; O -0.38 -2.29 1.81; O -2.29 -0.38 -1.81; O -0.38 -2.29 -1.81; O 0.05 0.05 3.13; O 0.05 0.05 -3.13; O -2.72 1.76 0.00; O 1.76 -2.72 0.00; Ru -1.35 3.14 0.00; Ru 3.14 -1.35 0.00"}}}, "run_times": ["a perfect crystal, relaxed in r²SCAN in VASP, 3 runs (2 to 6 atoms): 171 to 613 s each on 32 vCPUs (AMD EPYC).", "a perfect crystal, relaxed in PBEsol in VASP, 2 runs (2 to 6 atoms): 61 to 317 s each on 32 vCPUs (AMD EPYC).", "a perfect crystal, relaxed in RPBE in VASP, 2 runs (2 to 6 atoms): 104 to 444 s each on 32 vCPUs (AMD EPYC).", "a perfect crystal, relaxed in r²SCAN+rVV10 in VASP, 2 runs (2 to 6 atoms): 169 to 562 s each on 32 vCPUs (AMD EPYC, Intel Xeon).", "a reference gas, relaxed in r²SCAN in VASP, with its vibrations, 4 runs (2 atoms): 197 to 478 s each on 16 vCPUs (AMD EPYC, Intel Xeon).", "a reference gas, relaxed in PBEsol in VASP, with its vibrations, 4 runs (2 atoms): 142 to 297 s each on 16 vCPUs (AMD EPYC, Intel Xeon).", "a reference gas, relaxed in RPBE in VASP, with its vibrations, 4 runs (2 atoms): 90 to 297 s each on 16 vCPUs (AMD EPYC).", "a reference gas, relaxed in r²SCAN+rVV10 in VASP, with its vibrations, 4 runs (2 atoms): 550 to 1,077 s each on 16 vCPUs (AMD EPYC).", "single points in r²SCAN and r²SCAN+rVV10 in VASP, with Bader charges by critic2, and r²SCAN's levels on the fine mesh, 14 runs (143 to 145 atoms): 5,994 to 21,774 s each on 32 vCPUs (AMD EPYC, Intel Xeon).", "a PBEsol single point in VASP, on the coarse mesh, 14 runs (143 to 145 atoms): 1,091 to 2,478 s each on 16 vCPUs (AMD EPYC, Intel Xeon).", "a RPBE single point in VASP, on the coarse mesh, 14 runs (143 to 145 atoms): 1,694 to 2,529 s each on 16 vCPUs (AMD EPYC, Intel Xeon).", "a search for forms and paths with the learned potential PET-MAD-S 1.6, which only proposes structures (145 atoms): 2,584 s on 8 vCPUs (AMD EPYC).", "a search for forms and paths with the learned potential PET-OMat-S 1.0, which only proposes structures (145 atoms): 2,522 s on 8 vCPUs (AMD EPYC).", "the choice of the next runs, with any further paths from the learned potential PET-MAD-S 1.6, 12 runs: 3 to 1,529 s each on 4 vCPUs (AMD EPYC, Intel Xeon).", "a r²SCAN single point in VASP, to screen a proposed structure, 73 runs (143 to 145 atoms): 763 to 3,930 s each on 16 vCPUs (AMD EPYC, Intel Xeon).", "a r²SCAN relaxation in VASP, with the guest's force constants, 8 runs (144 to 145 atoms): 2,737 to 7,611 s each on 32 vCPUs (AMD EPYC, Intel Xeon).", "a r²SCAN search for a saddle in VASP, with the guest's force constants and a descent to its ends, 15 runs (145 atoms): 1,832 to 20,597 s each on 32 vCPUs (AMD EPYC, Intel Xeon).", "PBEsol single points in VASP, with and without spin, 4 runs (144 to 145 atoms): 2,281 to 2,952 s each on 16 vCPUs (AMD EPYC, Intel Xeon).", "a search for single sites' forms with the learned potential PET-MAD-S 1.6, which only proposes structures, 2 runs (143 atoms): 692 to 850 s each on 4 vCPUs (AMD EPYC).", "a search for single sites' forms with the learned potential PET-OMat-S 1.0, which only proposes structures, 2 runs (143 atoms): 473 to 634 s each on 4 vCPUs (AMD EPYC).", "a r²SCAN relaxation in VASP, 2 runs (143 atoms): 1,890 to 4,060 s each on 32 vCPUs (AMD EPYC).", "a search for the guest's forms at a vacancy with the learned potential PET-MAD-S 1.6, which only proposes structures, 4 runs (144 atoms): 262 to 474 s each on 8 vCPUs (AMD EPYC, Intel Xeon).", "a search for the guest's forms at a vacancy with the learned potential PET-OMat-S 1.0, which only proposes structures, 2 runs (144 atoms): 179 to 346 s each on 8 vCPUs (AMD EPYC)."]}